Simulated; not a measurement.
{"series": "Diffusion of Ru along grain boundaries of Al (fcc)", "what_changes": "the boundary", "about": "These values are gathered from the members' own records, and the series may have further members that aren't given here. A pair of members is compared in the methods that have both. The methods disagree on it if two put it in opposite orders, each by more than any stated margin, and it's otherwise too close to tell if one is within that margin. Signs are counted likewise. A percentage is null where the mean size is within the margin. Agreement between methods doesn't show that they're right.", "quantities": [{"quantity": "activation energy in the easiest direction, in eV", "methods_and_checks": ["r²SCAN forms and saddles in the DFT code, from a learned potential's search, with the other methods as single points on those structures, scaled to their own lattices. They're at 0 K, with one defect in a small periodic cell. Each activation energy counts from the lowest state in its own cell, so a boundary that binds the mover can have a higher one than the crystal and still carry more. H, B, C, N and O were made to travel only as interstitials. This sort missed its lab check, of activation energies in metals. Differences between guests in one metal were off by 0.41 eV, or 148% of their measured size. Differences between metals' self-diffusion were off by 0.50 eV, or 54% of their measured size. Most guests' measurements are of the triple product, which includes segregation, and were compared with the route's top over the guest in the perfect crystal. The median of three of our higher-energy boundaries stood for a polycrystal. Each was taken in its easiest direction, though a real polycrystal needs the harder ones too."], "members": [{"member": "Σ3 (111)[1-10] symmetric tilt boundary", "r²SCAN": 2.61, "PBEsol": 2.36, "RPBE": 2.2}, {"member": "Σ11 (113)[1-10] symmetric tilt boundary", "note": "For Ru as an interstitial, or on a site beside an interstitial Al atom, at the boundary: in this narrow cell it can travel through its periodic image, by a closed row of displaced atoms or by leaving a part of itself behind, which is no lone defect's route. Such forms, and the hops whose proposed paths do so, were set aside. ", "r²SCAN": 1.76, "PBEsol": 1.59, "RPBE": 1.51}, {"member": "Σ3 (112)[1-10] symmetric tilt boundary", "r²SCAN": 1.57, "PBEsol": 1.31, "RPBE": 1.23}, {"member": "Σ5 (210)[001] symmetric tilt boundary", "note": "For Ru as an interstitial, or on a site beside an interstitial Al atom, at the boundary: at its highest point along [001] the two sides have sheared by 0.5 Å, which one defect couldn't do to a wide boundary, so that barrier may depend on the cell's width.", "r²SCAN": 1.28, "PBEsol": 1.11, "RPBE": 1.03}], "agreement": {"margin": 0.05, "all methods": {"on_each_member's_sign": {"agree": 4, "disagree": 0}, "on_each_pair's_order": {"agree": 6, "disagree": 0}}, "PBEsol against r²SCAN": {"on_each_member's_sign": {"agree": 4, "disagree": 0}, "on_each_pair's_order": {"agree": 6, "disagree": 0}, "mean_difference": -0.212, "mean_absolute_difference_as_percent_of_the_mean_size": 11.8, "mean_absolute_difference_in_changes_between_members_as_percent_of_their_mean_size": 8.4}, "RPBE against r²SCAN": {"on_each_member's_sign": {"agree": 4, "disagree": 0}, "on_each_pair's_order": {"agree": 6, "disagree": 0}, "mean_difference": -0.312, "mean_absolute_difference_as_percent_of_the_mean_size": 17.3, "mean_absolute_difference_in_changes_between_members_as_percent_of_their_mean_size": 13.6}}}, {"quantity": "segregation energy of the lowest state, in eV (negative where it's bound)", "methods_and_checks": ["r²SCAN forms and saddles in the DFT code, from a learned potential's search, with the other methods as single points on those structures, scaled to their own lattices. They're at 0 K, with one defect in a small periodic cell. Each activation energy counts from the lowest state in its own cell, so a boundary that binds the mover can have a higher one than the crystal and still carry more. H, B, C, N and O were made to travel only as interstitials. This sort missed its lab check, of activation energies in metals. Differences between guests in one metal were off by 0.41 eV, or 148% of their measured size. Differences between metals' self-diffusion were off by 0.50 eV, or 54% of their measured size. Most guests' measurements are of the triple product, which includes segregation, and were compared with the route's top over the guest in the perfect crystal. The median of three of our higher-energy boundaries stood for a polycrystal. Each was taken in its easiest direction, though a real polycrystal needs the harder ones too."], "members": [{"member": "Σ3 (111)[1-10] symmetric tilt boundary", "r²SCAN": -0.03, "PBEsol": -0.04, "RPBE": -0.03}, {"member": "Σ11 (113)[1-10] symmetric tilt boundary", "note": "For Ru as an interstitial, or on a site beside an interstitial Al atom, at the boundary: in this narrow cell it can travel through its periodic image, by a closed row of displaced atoms or by leaving a part of itself behind, which is no lone defect's route. Such forms, and the hops whose proposed paths do so, were set aside. ", "r²SCAN": 0.09, "PBEsol": 0.09, "RPBE": 0.08}, {"member": "Σ3 (112)[1-10] symmetric tilt boundary", "r²SCAN": -0.41, "PBEsol": -0.4, "RPBE": -0.37}, {"member": "Σ5 (210)[001] symmetric tilt boundary", "note": "For Ru as an interstitial, or on a site beside an interstitial Al atom, at the boundary: at its highest point along [001] the two sides have sheared by 0.5 Å, which one defect couldn't do to a wide boundary, so that barrier may depend on the cell's width.", "r²SCAN": -0.58, "PBEsol": -0.6, "RPBE": -0.55}], "agreement": {"margin": 0.05, "all methods": {"on_each_member's_sign": {"agree": 3, "disagree": 0, "too_close_to_tell": 1}, "on_each_pair's_order": {"agree": 6, "disagree": 0}}, "PBEsol against r²SCAN": {"on_each_member's_sign": {"agree": 3, "disagree": 0, "too_close_to_tell": 1}, "on_each_pair's_order": {"agree": 6, "disagree": 0}, "mean_difference": -0.005, "mean_absolute_difference_as_percent_of_the_mean_size": 3.6, "mean_absolute_difference_in_changes_between_members_as_percent_of_their_mean_size": 4.2}, "RPBE against r²SCAN": {"on_each_member's_sign": {"agree": 3, "disagree": 0, "too_close_to_tell": 1}, "on_each_pair's_order": {"agree": 6, "disagree": 0}, "mean_difference": 0.015, "mean_absolute_difference_as_percent_of_the_mean_size": 7.2, "mean_absolute_difference_in_changes_between_members_as_percent_of_their_mean_size": 7.5}}}, {"quantity": "activation energy in the easiest direction less the perfect crystal's, in eV", "methods_and_checks": ["r²SCAN forms and saddles in the DFT code, from a learned potential's search, with the other methods as single points on those structures, scaled to their own lattices. They're at 0 K, with one defect in a small periodic cell. Each activation energy counts from the lowest state in its own cell, so a boundary that binds the mover can have a higher one than the crystal and still carry more. H, B, C, N and O were made to travel only as interstitials. This sort missed its lab check, of activation energies in metals. Differences between guests in one metal were off by 0.41 eV, or 148% of their measured size. Differences between metals' self-diffusion were off by 0.50 eV, or 54% of their measured size. Most guests' measurements are of the triple product, which includes segregation, and were compared with the route's top over the guest in the perfect crystal. The median of three of our higher-energy boundaries stood for a polycrystal. Each was taken in its easiest direction, though a real polycrystal needs the harder ones too."], "members": [{"member": "Σ3 (111)[1-10] symmetric tilt boundary", "r²SCAN": -0.23, "PBEsol": -0.31, "RPBE": -0.18}, {"member": "Σ11 (113)[1-10] symmetric tilt boundary", "note": "For Ru as an interstitial, or on a site beside an interstitial Al atom, at the boundary: in this narrow cell it can travel through its periodic image, by a closed row of displaced atoms or by leaving a part of itself behind, which is no lone defect's route. Such forms, and the hops whose proposed paths do so, were set aside. ", "r²SCAN": -1.08, "PBEsol": -1.07, "RPBE": -0.88}, {"member": "Σ3 (112)[1-10] symmetric tilt boundary", "r²SCAN": -1.27, "PBEsol": -1.35, "RPBE": -1.16}, {"member": "Σ5 (210)[001] symmetric tilt boundary", "note": "For Ru as an interstitial, or on a site beside an interstitial Al atom, at the boundary: at its highest point along [001] the two sides have sheared by 0.5 Å, which one defect couldn't do to a wide boundary, so that barrier may depend on the cell's width.", "r²SCAN": -1.56, "PBEsol": -1.55, "RPBE": -1.36}], "agreement": {"margin": 0.05, "all methods": {"on_each_member's_sign": {"agree": 4, "disagree": 0}, "on_each_pair's_order": {"agree": 6, "disagree": 0}}, "PBEsol against r²SCAN": {"on_each_member's_sign": {"agree": 4, "disagree": 0}, "on_each_pair's_order": {"agree": 6, "disagree": 0}, "mean_difference": -0.035, "mean_absolute_difference_as_percent_of_the_mean_size": 4.3, "mean_absolute_difference_in_changes_between_members_as_percent_of_their_mean_size": 8.6}, "RPBE against r²SCAN": {"on_each_member's_sign": {"agree": 4, "disagree": 0}, "on_each_pair's_order": {"agree": 6, "disagree": 0}, "mean_difference": 0.14, "mean_absolute_difference_as_percent_of_the_mean_size": 13.5, "mean_absolute_difference_in_changes_between_members_as_percent_of_their_mean_size": 12.9}}}, {"quantity": "activation energy of that mover's dilute flux in the easiest direction less the perfect crystal's, in eV (with the segregation energy counted)", "methods_and_checks": ["r²SCAN forms and saddles in the DFT code, from a learned potential's search, with the other methods as single points on those structures, scaled to their own lattices. They're at 0 K, with one defect in a small periodic cell. Each activation energy counts from the lowest state in its own cell, so a boundary that binds the mover can have a higher one than the crystal and still carry more. H, B, C, N and O were made to travel only as interstitials. This sort missed its lab check, of activation energies in metals. Differences between guests in one metal were off by 0.41 eV, or 148% of their measured size. Differences between metals' self-diffusion were off by 0.50 eV, or 54% of their measured size. Most guests' measurements are of the triple product, which includes segregation, and were compared with the route's top over the guest in the perfect crystal. The median of three of our higher-energy boundaries stood for a polycrystal. Each was taken in its easiest direction, though a real polycrystal needs the harder ones too."], "members": [{"member": "Σ3 (111)[1-10] symmetric tilt boundary", "r²SCAN": -0.26, "PBEsol": -0.34, "RPBE": -0.22}, {"member": "Σ11 (113)[1-10] symmetric tilt boundary", "note": "For Ru as an interstitial, or on a site beside an interstitial Al atom, at the boundary: in this narrow cell it can travel through its periodic image, by a closed row of displaced atoms or by leaving a part of itself behind, which is no lone defect's route. Such forms, and the hops whose proposed paths do so, were set aside. ", "r²SCAN": -0.99, "PBEsol": -0.99, "RPBE": -0.8}, {"member": "Σ3 (112)[1-10] symmetric tilt boundary", "r²SCAN": -1.68, "PBEsol": -1.75, "RPBE": -1.53}, {"member": "Σ5 (210)[001] symmetric tilt boundary", "note": "For Ru as an interstitial, or on a site beside an interstitial Al atom, at the boundary: at its highest point along [001] the two sides have sheared by 0.5 Å, which one defect couldn't do to a wide boundary, so that barrier may depend on the cell's width.", "r²SCAN": -2.13, "PBEsol": -2.16, "RPBE": -1.9}], "agreement": {"margin": 0.05, "all methods": {"on_each_member's_sign": {"agree": 4, "disagree": 0}, "on_each_pair's_order": {"agree": 6, "disagree": 0}}, "PBEsol against r²SCAN": {"on_each_member's_sign": {"agree": 4, "disagree": 0}, "on_each_pair's_order": {"agree": 6, "disagree": 0}, "mean_difference": -0.045, "mean_absolute_difference_as_percent_of_the_mean_size": 3.6, "mean_absolute_difference_in_changes_between_members_as_percent_of_their_mean_size": 4.4}, "RPBE against r²SCAN": {"on_each_member's_sign": {"agree": 4, "disagree": 0}, "on_each_pair's_order": {"agree": 6, "disagree": 0}, "mean_difference": 0.152, "mean_absolute_difference_as_percent_of_the_mean_size": 12.1, "mean_absolute_difference_in_changes_between_members_as_percent_of_their_mean_size": 9.7}}}]}